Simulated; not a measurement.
{"material": "amorphous Al₆₈Si₂₇Y₅ oxide", "family": "silicate, aluminate and oxynitride glasses", "design": {"Al": 68, "Mg": 0, "Sr": 0, "La": 0, "Y": 5, "Sc": 0, "Ta": 0, "Ti": 0, "nitrogen": 0}, "nominal_atomic_percent": {"Al": 25.81, "Si": 10.25, "Y": 1.9, "O": 62.05}, "method": "One small cell of this glass, which a learned potential quenched from the melt. r²SCAN in the DFT code relaxed the atoms without spin, in a cell whose volume the potential had set, and HSE06 was run on the result. A gap lies between a cell's highest filled and lowest empty levels at Γ, so tail and defect states count. The formation energy is from the elements' crystals and O₂ and N₂ molecules, with no correction. The quench is many orders of magnitude faster than any real melt's, and the glass has no hydrogen or pores, so a deposited film may be denser or lighter. This composition may crystallise or unmix when it is really melted.", "check_against_measurements": "None of these values has been checked against measurements.", "atoms_in_the_cell": {"Al": 20, "O": 49, "Si": 8, "Y": 2}, "shows_crystalline_order": false, "formation_energy_ev_per_atom": -3.087, "r2scan_gap_ev": 4.229, "hse06_gap_ev": 5.313, "relaxation": {"converged": true, "steps": 7, "energy_change_ev": -0.066, "largest_force_left_ev_per_angstrom": 0.049}, "structure_from_the_learned_potential": {"cubic_cell_side_angstrom": 9.969, "positions_angstrom": {"Al": [[5.34, 4.38, 5.958], [4.223, 0.825, 5.308], [9.652, 5.677, 0.925], [6.569, 9.841, 9.701], [2.909, 8.263, 4.536], [3.551, 4.24, 0.018], [6.621, 6.788, 0.244], [9.4, 8.292, 0.71], [3.422, 3.31, 3.37], [9.878, 4.687, 7.733], [5.328, 2.734, 1.337], [1.509, 0.474, 2.607], [1.84, 6.415, 9.521], [3.288, 5.611, 4.79], [6.142, 5.273, 3.193], [7.768, 7.985, 4.527], [0.516, 3.66, 3.493], [8.102, 3.305, 1.517], [4.02, 6.929, 1.818], [2.86, 1.146, 8.165]], "O": [[6.038, 8.206, 9.321], [9.506, 8.706, 9.009], [1.215, 0.565, 8.155], [0.021, 9.605, 1.945], [2.923, 1.31, 6.417], [6.607, 5.75, 8.806], [9.416, 7.403, 4.644], [3.514, 6.974, 3.491], [5.776, 1.126, 5.963], [7.043, 0.541, 8.194], [3.659, 3.299, 1.608], [2.034, 6.922, 5.409], [4.131, 8.57, 1.322], [6.54, 3.7, 2.27], [5.652, 6.227, 1.649], [8.407, 3.92, 7.25], [7.848, 9.472, 3.584], [4.777, 6.119, 6.013], [3.92, 0.073, 9.009], [3.973, 1.756, 3.862], [5.273, 3.77, 9.856], [5.402, 0.953, 0.863], [2.018, 7.878, 8.547], [3.481, 4.054, 6.1], [5.842, 3.645, 7.467], [4.63, 4.588, 3.945], [1.071, 1.985, 3.406], [7.188, 8.849, 6.112], [7.809, 9.447, 0.926], [0.411, 5.124, 9.389], [4.158, 8.99, 5.516], [9.475, 3.406, 4.877], [2.865, 5.197, 8.443], [6.847, 6.615, 4.036], [3.058, 2.828, 8.713], [2.609, 0.703, 1.287], [6.842, 3.88, 5.079], [2.079, 4.432, 3.826], [8.321, 1.537, 6.057], [8.283, 6.796, 0.869], [1.117, 3.515, 7.118], [0.781, 7.075, 0.966], [3.115, 5.858, 0.737], [0.56, 8.8, 6.508], [7.766, 3.526, 9.782], [9.502, 4.323, 2.084], [0.05, 6.214, 6.962], [8.383, 1.751, 2.15], [1.859, 9.567, 4.089]], "Si": [[8.43, 0.179, 2.279], [7.096, 0.504, 6.587], [2.647, 3.889, 7.474], [0.854, 8.94, 8.149], [8.144, 3.238, 5.795], [0.463, 7.26, 5.85], [6.555, 4.125, 8.815], [3.923, 0.035, 0.679]], "Y": [[0.849, 1.251, 5.688], [5.352, 7.825, 7.095]]}}, "structure_relaxed_by_dft": {"cubic_cell_side_angstrom": 9.969, "positions_angstrom": {"Al": [[5.351, 4.37, 5.958], [4.226, 0.823, 5.302], [9.669, 5.691, 0.942], [6.576, 9.836, 9.694], [2.903, 8.256, 4.529], [3.568, 4.25, 0.012], [6.627, 6.797, 0.231], [9.395, 8.287, 0.713], [3.454, 3.312, 3.374], [9.878, 4.687, 7.74], [5.337, 2.739, 1.328], [1.493, 0.47, 2.585], [1.841, 6.42, 9.528], [3.293, 5.615, 4.786], [6.144, 5.294, 3.173], [7.778, 7.988, 4.526], [0.513, 3.643, 3.506], [8.105, 3.31, 1.519], [4.017, 6.937, 1.811], [2.848, 1.156, 8.149]], "O": [[6.035, 8.209, 9.305], [9.497, 8.685, 9.011], [1.208, 0.56, 8.18], [0.002, 9.605, 1.943], [2.891, 1.292, 6.391], [6.622, 5.765, 8.787], [9.434, 7.417, 4.641], [3.518, 6.972, 3.489], [5.758, 1.115, 6.001], [7.055, 0.557, 8.205], [3.67, 3.299, 1.609], [2.033, 6.917, 5.416], [4.107, 8.58, 1.314], [6.547, 3.712, 2.269], [5.644, 6.241, 1.636], [8.405, 3.915, 7.267], [7.862, 9.486, 3.599], [4.779, 6.113, 6.014], [3.906, 0.072, 8.99], [3.994, 1.761, 3.864], [5.288, 3.799, 9.871], [5.388, 0.957, 0.842], [2.012, 7.888, 8.569], [3.497, 4.041, 6.092], [5.827, 3.647, 7.48], [4.644, 4.6, 3.952], [1.026, 1.954, 3.408], [7.189, 8.848, 6.117], [7.787, 9.418, 0.945], [0.416, 5.141, 9.398], [4.144, 8.987, 5.515], [9.473, 3.431, 4.89], [2.892, 5.206, 8.45], [6.878, 6.607, 4.023], [3.084, 2.835, 8.688], [2.591, 0.701, 1.266], [6.848, 3.847, 5.101], [2.089, 4.41, 3.814], [8.32, 1.523, 6.054], [8.283, 6.788, 0.879], [1.136, 3.566, 7.119], [0.785, 7.09, 0.975], [3.098, 5.848, 0.756], [0.566, 8.798, 6.525], [7.76, 3.541, 9.794], [9.511, 4.315, 2.082], [0.038, 6.223, 6.974], [8.352, 1.745, 2.131], [1.856, 9.568, 4.075]], "Si": [[8.418, 0.176, 2.276], [7.094, 0.507, 6.596], [2.664, 3.908, 7.472], [0.847, 8.942, 8.172], [8.158, 3.236, 5.814], [0.464, 7.254, 5.858], [6.559, 4.141, 8.811], [3.907, 0.037, 0.652]], "Y": [[0.828, 1.133, 5.647], [5.343, 7.825, 7.088]]}}, "run_times": ["a learned potential's quench at 7 K/ps in LAMMPS, 4 melts to a run, 4 runs (398 to 403 atoms): 2,782 to 4,896 s each on 4 vCPUs (AMD EPYC, Intel Xeon).", "a learned potential's quench of 6 small cells in LAMMPS (79 atoms): 224 s on 4 vCPUs (AMD EPYC).", "r²SCAN relaxation, 6 runs (79 to 82 atoms): 22 to 42 s each on 16 vCPUs (AMD EPYC).", "r²SCAN single point, 6 runs (79 to 82 atoms): 5 to 12 s each on 16 vCPUs (AMD EPYC).", "HSE06 single point, 6 runs (79 to 82 atoms): 18 to 23 s each on 16 vCPUs (AMD EPYC)."]}